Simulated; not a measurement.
{"property": "local vibrational modes of a defect", "host": "β-Si₃N₄", "formula": "Si3N4", "defect": "C on a site of Si paired with an interstitial O", "symbol": "C_Si–O_i", "charge": "-2", "space_group_of_the_host": "P6_3/m", "series": ["Local modes of C on a site of Si paired with another defect, in β-Si₃N₄", "Local modes of C_Si–O_i in β-Si₃N₄, by charge", "Local modes of C_Si–O_i(-2) across hosts"], "method": "Every value is calculated by DFT, and not measured, in the plane-wave PAW program VASP 6.6.1, and is in the meta-GGA r²SCAN unless it's under another method's name. The cell has 84 sites, on the lattice of r²SCAN in our DFT code, with one mean-value k-point, a cutoff of 500 eV and the PAW files C_GW_new, N_GW_new, O_GW_new and Si. Its charge has a uniform background, and its forces no correction for that. Each run began with a rough one in PBEsol, from neutral atoms, whose mismatch in charge can set off a BRMIX warning there. The form and spin that it starts from were the lowest at this charge in HSE06, in a search of many sites, shapes and spins in our DFT code, on an earlier build, in which this charge is stable for some Fermi levels. That leaves out states whose carrier spreads into the host's bands. Such a search misses a lower form in about 4% of cases. r²SCAN relaxed that start, and moved each light atom (C#2 and O#1) by ±0.02 Å along three axes. The other force constants began as the perfect supercell's in r²SCAN, with guessed springs for new bonds. Those that a local mode needs were then calculated, by further moves along it, until at least 95% of it lay along calculated moves. That analysis is by our own code. To compare methods, the screened hybrid HSE06 and the GGAs PBEsol and RPBE were each set to relax the defect in that cell, and to move it there along the highest of those modes, up to three (only the highest of a degenerate set), allowing for a small change in their shape. All keep that one lattice. Each method's own would change its values. There is no dispersion term, spin–orbit coupling, temperature or zero-point expansion of the lattice.", "lab_check": "For modes of heavier atoms, r²SCAN passed a check against 45 measured lines in semiconductors, with none in an oxide. It found no mode for one. Its harmonic values of the rest were 2.0% off on average and 9% at worst, and its changes between defects in one host were 8% off, with the right sign in 269 of the 270 that were over 3%. HSE06 was about 2% off, and PBEsol and RPBE 3 to 4% too low. Over both H and heavier atoms, 45 isotope shifts were 4.6% off. Most of the measured lines were read in abstracts, reviews and tables, and no mode in a gap of the host's bands was among them.", "known_error": "In 95 defects in oxides, nitrides and other crystals with wide gaps, a cell of about twice this size changed local modes by 0.5% on average and 2.6% at most, but for one that relaxed otherwise. A 2×2×2 k-mesh changed those of about 120 defects by 0.2% on average and 3% at most. Harder PAW files at 950 eV changed 115 defects' modes by 0.5% on average and 7% at most. Moving every atom changed three defects' by at most 0.2%. A mode near a band's edge can count as local in one cell and not in another, and one can be missed if it's weakly localised, above all in a gap, or if it lies mostly on a displaced neighbour. Under 1,000 cm⁻¹ HSE06's values, which come from its forces, are now and then rough. ", "definitions": "A local mode here lies outside the perfect crystal's phonon bands (over 1% above their top, or in a gap and 2.5% clear of them), and has at least 30% of its kinetic energy on the light atoms and their neighbours. The defect's other atoms may have modes of their own, which are given apart, and only where they were calculated and lie over 2% above the bands. The point group is that of the atoms within about 3 Å of the defect, to 0.05 Å. Modes that it makes degenerate are given as one, at their mean, since the cell's shape and its k-points can split them, and can lower the point group too. Wavenumbers are harmonic unless they're called anharmonic, and are for each element's commonest isotope. Whether a mode shows in infrared absorption or Raman scattering isn't calculated. A light atom's force constants and own wavenumbers are with every other atom held, along its three principal axes, and aren't lines of a spectrum. Its quartiles are those of the wavenumbers among which its kinetic energy along that axis is shared once all atoms move. Inside the host's bands these are rough, since they rest mostly on the perfect crystal's force constants, and are no sharp lines. A small v is a vacancy.", "notes": ["In its shape's description a list of an atom's neighbours stops at twelve, so more can lie within its range of lengths.", "The calculated moves show that the defect has a further mode above the host's bands. It has no value here, as it lies mostly on other atoms, or wasn't calculated in full."], "structure_in_r²SCAN": {"shape": "One O lies between the sites, with 1 C at 1.22 Å, 8 N at 2.26 to 2.91 Å and 3 Si at 2.75 to 2.88 Å. One C lies between the sites, with 1 O at 1.22 Å and 2 N at 1.43 to 1.44 Å. A 4-fold site of Si is empty, 2.49 Å from the O and 1.44 Å from the C. Those two atoms are 1.22 Å apart.", "point_group": "C1", "atoms_Å": {"O#1": "0.000 0.000 0.000", "C#2": "0.913 -0.699 0.406", "N#3": "1.850 -0.204 1.365", "N#4": "0.812 -2.104 0.116"}, "largest_force_left_eV/Å": 0.001}, "electrons_in_r²SCAN": {"net_spin_μB": 0, "least_gap_within_one_spin_at_the_k_point_eV": 3.37, "energies_of_other_net_spins_above_it_unrelaxed_eV": {"2 μB": 3.77}}, "top_of_the_host's_phonon_bands_in_r²SCAN": "1121 cm⁻¹, from the force constants of a perfect cell of 168 sites. Those lack the long-range field of the longest longitudinal optical waves, which may lie higher, or in a gap. Without that field a gap among the optical bands can also close, and a mode in it then isn't listed.", "local_modes": [{"r²SCAN_wavenumber_cm⁻¹": 1648, "degeneracy": 1, "lies": "47% above the host's phonon bands", "motion": "It's shared by O#1 and C#2.", "shares_of_its_kinetic_energy": {"C#2": 0.61, "O#1": 0.37}, "moves_for_a_longest_of_1": {"O#1": "-0.49 0.41 -0.23", "C#2": "0.70 -0.61 0.38", "N#3": "-0.02 0.06 -0.02", "N#4": "-0.03 0.02 -0.04"}, "changes_of_bonds_with_those_moves": {"O#1–C#2": 1.67, "C#2–N#3": -0.5, "C#2–N#4": -0.48}, "direction_of_C#2's_move": "68° from the c axis", "isotopes_in_r²SCAN": [{"change": "¹³C in place of ¹²C at C#2", "wavenumber_cm⁻¹": 1609, "shift_cm⁻¹": -39.4}, {"change": "¹⁸O in place of ¹⁶O at O#1", "wavenumber_cm⁻¹": 1614, "shift_cm⁻¹": -34.0}], "by_method_cm⁻¹": {"r²SCAN": 1648, "HSE06": 1704, "PBEsol": 1603, "RPBE": 1595}, "methods'_range_as_%_of_their_mean": 6.7}, {"r²SCAN_wavenumber_cm⁻¹": 1136, "degeneracy": 1, "lies": "1% above the host's phonon bands, but so near them that the longest longitudinal optical waves, which the cell lacks, may reach it", "shares_of_its_kinetic_energy": {"C#2": 0.47, "N#3": 0.09, "N#4": 0.07}, "moves_for_a_longest_of_1": {"O#1": "0.06 0.11 0.06", "C#2": "-0.43 -0.78 -0.46", "N#3": "0.22 0.28 0.21", "N#4": "0.08 0.30 0.19"}, "changes_of_bonds_with_those_moves": {"C#2–N#3": 1.24, "C#2–N#4": -1.22}, "direction_of_C#2's_move": "63° from the c axis", "isotopes_in_r²SCAN": [{"change": "¹³C in place of ¹²C at C#2", "no_value": "It then mixes with other modes, or no longer counts as local."}], "by_method_cm⁻¹": {"r²SCAN": 1136, "HSE06": 1174, "PBEsol": 1132, "RPBE": 1121}, "methods'_range_as_%_of_their_mean": 4.6}], "modes_above_the_bands_on_the_defect's_other_atoms": [{"r²SCAN_wavenumber_cm⁻¹": 1259, "atom_with_the_largest_share": "N (66%), 3.2 Å from the nearest light atom, with Si at 1.61 Å and Si at 1.62 Å"}], "light_atoms_in_r²SCAN": [{"atom": "C#2", "neighbours_Å": {"O#1": 1.219, "N#3": 1.429, "N#4": 1.439}, "principal_axes": [{"axis": "-0.69 0.62 -0.38", "force_constant_eV/Å²": 78.8, "own_wavenumber_cm⁻¹": 1336, "quartiles_cm⁻¹": [540, 1650, 1650]}, {"axis": "0.45 0.78 0.43", "force_constant_eV/Å²": 41.4, "own_wavenumber_cm⁻¹": 969, "quartiles_cm⁻¹": [750, 1090, 1140]}, {"axis": "0.56 0.13 -0.82", "force_constant_eV/Å²": 17.6, "own_wavenumber_cm⁻¹": 631, "quartiles_cm⁻¹": [500, 630, 680]}]}, {"atom": "O#1", "neighbours_Å": {"C#2": 1.219}, "principal_axes": [{"axis": "-0.72 0.61 -0.33", "force_constant_eV/Å²": 72.7, "own_wavenumber_cm⁻¹": 1112, "quartiles_cm⁻¹": [320, 880, 1650]}, {"axis": "0.53 0.79 0.31", "force_constant_eV/Å²": 15.1, "own_wavenumber_cm⁻¹": 506, "quartiles_cm⁻¹": [300, 380, 600]}, {"axis": "-0.45 -0.05 0.89", "force_constant_eV/Å²": 4.76, "own_wavenumber_cm⁻¹": 284, "quartiles_cm⁻¹": [150, 150, 270]}]}], "bonds_by_method_Å": {"O#1–C#2": {"r²SCAN": 1.219, "HSE06": 1.214, "PBEsol": 1.23, "RPBE": 1.232}}, "host_crystal": {"primitive_cell_Å": ["0.0000 0.0000 -2.9061", "3.8027 -6.5865 0.0000", "-7.6055 0.0000 0.0000"], "supercell_matrices": {"84 sites": [[2, 1, 0], [2, -1, -1], [-2, 0, -1]]}}, "run_times": ["r²SCAN relaxation, force constants and local modes, in VASP, in the small cell (85 atoms): 3,309 s on 16 vCPUs (AMD EPYC).", "HSE06 relaxation and displacements, in VASP, in the small cell (85 atoms): 2,160 s on 16 vCPUs (AMD EPYC).", "PBEsol relaxation and displacements, in VASP, in the small cell (85 atoms): 451 s on 16 vCPUs (AMD EPYC).", "RPBE relaxation and displacements, in VASP, in the small cell (85 atoms): 307 s on 16 vCPUs (AMD EPYC).", "r²SCAN single point at another spin, in VASP, in the small cell (85 atoms): 156 s on 16 vCPUs (AMD EPYC)."]}